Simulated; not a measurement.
{"material": "amorphous Si₃₈Sc₂₇Ta₂₇Al₈ oxynitride with 23% N", "family": "silicate, aluminate and oxynitride glasses", "design": {"Al": 8, "Mg": 0, "Sr": 0, "La": 0, "Y": 0, "Sc": 27, "Ta": 27, "Ti": 0, "nitrogen": 23}, "nominal_atomic_percent": {"Si": 13.78, "Sc": 9.79, "Ta": 9.79, "Al": 2.9, "O": 49.08, "N": 14.66}, "method": "One small cell of this glass, which a learned potential quenched from the melt. r²SCAN in the DFT code relaxed the atoms without spin, in a cell whose volume the potential had set, and HSE06 was run on the result. A gap lies between a cell's highest filled and lowest empty levels at Γ, so tail and defect states count. The formation energy is from the elements' crystals and O₂ and N₂ molecules, with no correction. The quench is many orders of magnitude faster than any real melt's, and the glass has no hydrogen or pores, so a deposited film may be denser or lighter. This composition may crystallise, unmix or lose nitrogen when it is really melted.", "check_against_measurements": "None of these values has been checked against measurements.", "atoms_in_the_cell": {"Al": 3, "N": 11, "O": 38, "Sc": 7, "Si": 11, "Ta": 7}, "shows_crystalline_order": false, "formation_energy_ev_per_atom": -2.647, "r2scan_gap_ev": 2.729, "hse06_gap_ev": 3.636, "relaxation": {"converged": true, "steps": 9, "energy_change_ev": -0.258, "largest_force_left_ev_per_angstrom": 0.035}, "structure_from_the_learned_potential": {"cubic_cell_side_angstrom": 10.055, "positions_angstrom": {"Al": [[9.644, 2.453, 1.046], [8.0, 5.023, 0.475], [5.432, 3.607, 1.268]], "N": [[4.472, 1.131, 7.572], [5.944, 3.48, 3.071], [1.566, 4.617, 9.521], [0.676, 6.205, 2.592], [1.44, 2.474, 1.231], [0.878, 6.38, 7.992], [8.074, 6.013, 3.593], [6.441, 0.627, 2.89], [9.909, 3.857, 4.208], [7.67, 2.166, 4.777], [9.152, 8.563, 2.465]], "O": [[5.869, 2.166, 0.326], [1.41, 9.734, 1.512], [4.921, 1.623, 4.921], [2.504, 8.019, 6.617], [3.764, 5.931, 8.235], [6.225, 6.543, 7.21], [1.748, 1.046, 8.391], [8.759, 7.135, 6.249], [7.747, 1.086, 7.563], [9.228, 1.023, 2.031], [3.753, 6.559, 2.778], [6.604, 3.262, 7.772], [2.66, 0.556, 5.71], [6.237, 4.827, 0.251], [8.415, 6.547, 1.039], [8.749, 4.877, 9.004], [2.487, 7.23, 0.09], [6.162, 9.898, 9.613], [8.529, 3.738, 1.646], [6.979, 8.316, 4.467], [3.479, 2.799, 9.343], [7.509, 4.566, 5.625], [9.896, 3.966, 7.048], [3.684, 1.006, 1.732], [9.506, 9.654, 9.851], [5.022, 8.568, 1.756], [4.837, 9.098, 5.747], [2.35, 4.292, 4.142], [9.956, 9.122, 7.413], [2.896, 8.85, 3.67], [5.114, 6.356, 4.919], [9.864, 1.639, 6.421], [2.646, 3.032, 6.817], [3.71, 4.061, 1.422], [9.314, 2.195, 9.391], [0.487, 9.146, 4.895], [0.984, 6.219, 5.186], [1.663, 1.161, 3.605]], "Sc": [[8.238, 9.83, 3.805], [4.17, 4.883, 3.569], [5.672, 5.051, 8.354], [1.334, 2.731, 5.386], [4.3, 7.28, 6.639], [2.224, 7.536, 2.001], [4.886, 8.099, 3.691]], "Si": [[3.009, 2.017, 7.992], [0.951, 5.196, 3.935], [9.772, 9.657, 1.374], [2.273, 6.145, 8.993], [2.49, 3.528, 0.411], [1.889, 9.798, 4.5], [0.185, 4.868, 8.402], [2.085, 1.131, 1.996], [4.291, 0.541, 5.967], [9.132, 6.863, 2.432], [6.167, 1.968, 3.916]], "Ta": [[8.104, 4.052, 3.659], [9.925, 0.714, 8.267], [6.148, 1.43, 8.561], [8.263, 2.887, 6.543], [5.413, 0.256, 1.336], [0.654, 7.599, 6.46], [7.25, 6.611, 5.375]]}}, "structure_relaxed_by_dft": {"cubic_cell_side_angstrom": 10.055, "positions_angstrom": {"Al": [[9.636, 2.468, 1.058], [8.024, 5.029, 0.427], [5.44, 3.634, 1.27]], "N": [[4.452, 1.11, 7.587], [5.923, 3.506, 3.084], [1.55, 4.586, 9.501], [0.71, 6.241, 2.566], [1.438, 2.474, 1.247], [0.908, 6.362, 7.973], [8.103, 5.999, 3.579], [6.421, 0.626, 2.933], [9.959, 3.841, 4.127], [7.646, 2.183, 4.812], [9.08, 8.565, 2.465]], "O": [[5.855, 2.182, 0.333], [1.38, 9.71, 1.55], [4.918, 1.644, 4.951], [2.532, 8.002, 6.585], [3.767, 5.902, 8.199], [6.248, 6.515, 7.218], [1.694, 1.05, 8.396], [8.764, 7.165, 6.213], [7.717, 1.091, 7.616], [9.225, 1.033, 2.043], [3.81, 6.562, 2.762], [6.548, 3.273, 7.751], [2.664, 0.53, 5.728], [6.259, 4.843, 0.239], [8.487, 6.548, 0.978], [8.743, 4.835, 8.945], [2.519, 7.191, 0.075], [6.174, 9.912, 9.652], [8.527, 3.769, 1.637], [6.971, 8.272, 4.45], [3.461, 2.756, 9.341], [7.534, 4.581, 5.628], [9.924, 3.98, 6.963], [3.673, 0.989, 1.727], [9.51, 9.641, 9.866], [5.018, 8.572, 1.752], [4.864, 9.102, 5.75], [2.373, 4.36, 4.16], [9.981, 9.1, 7.426], [2.931, 8.866, 3.668], [5.069, 6.369, 4.965], [9.812, 1.651, 6.438], [2.623, 3.014, 6.82], [3.711, 4.082, 1.373], [9.318, 2.186, 9.416], [0.499, 9.155, 4.857], [0.917, 6.218, 5.181], [1.691, 1.176, 3.618]], "Sc": [[8.245, 9.785, 3.832], [4.183, 4.913, 3.616], [5.664, 5.067, 8.367], [1.269, 2.762, 5.43], [4.349, 7.297, 6.68], [2.28, 7.539, 1.972], [4.879, 8.091, 3.716]], "Si": [[2.975, 1.989, 7.997], [0.964, 5.227, 3.909], [9.739, 9.665, 1.391], [2.274, 6.102, 8.99], [2.478, 3.514, 0.402], [1.907, 9.807, 4.491], [0.185, 4.853, 8.347], [2.064, 1.115, 2.003], [4.289, 0.535, 5.969], [9.148, 6.855, 2.4], [6.15, 2.007, 3.926]], "Ta": [[8.152, 4.067, 3.651], [9.88, 0.69, 8.28], [6.113, 1.43, 8.598], [8.212, 2.898, 6.558], [5.404, 0.24, 1.375], [0.707, 7.608, 6.47], [7.279, 6.608, 5.4]]}}, "run_times": ["a learned potential's quench at 7 K/ps in LAMMPS, 4 melts to a run, 4 runs (400 to 403 atoms): 3,195 to 3,935 s each on 4 vCPUs (AMD EPYC).", "a learned potential's quench of 6 small cells in LAMMPS (80 atoms): 188 s on 4 vCPUs (AMD EPYC).", "r²SCAN relaxation, 6 runs (77 to 80 atoms): 20 to 128 s each on 16 vCPUs (AMD EPYC, Intel Xeon).", "r²SCAN single point, 6 runs (77 to 80 atoms): 9 to 13 s each on 16 vCPUs (AMD EPYC, Intel Xeon).", "HSE06 single point, 6 runs (77 to 80 atoms): 15 to 26 s each on 16 vCPUs (AMD EPYC, Intel Xeon)."]}